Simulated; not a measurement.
{"formula": "Bi2RuO6", "space_group": "C2/m", "property": "effective masses", "method": {"name": "r²SCAN without spin–orbit coupling or phonons, as the bare bands' conductivity masses, averaged over each edge's carriers at 300 K", "program": "The DFT code and BoltzTraP2 26.3.1", "known_error": "We have no test on magnets, whose masses depend strongly on the functional."}, "notes": ["A carrier's mass is the harmonic mean over directions.", "The distance to the next band is the least at one k-point, among the states within 0.1 eV of the edge.", "The masses are averaged over magnetic domains.", "Spin–orbit coupling on its heavy atoms can change the masses markedly.", "The moments are held in their order, which a real crystal may have lost at 300 K. Another order, even of nearly the same energy, can halve or double a heavy mass.", "The remaining notes are on the crystal's structure and ground state.", "The ground state's band edges weren't searched for again with spin–orbit coupling, so its gap with that may be too wide. The ground state's two gaps alone don't show whether spin–orbit coupling has inverted the bands.", "The magnetic orders were compared without spin–orbit coupling, which is strong on Ru, and can change which is lowest.", "r²SCAN can choose the wrong magnetic order, or give one to a crystal that really has none."], "caution": "Some of these results are doubtful; see the notes after them.", "structure": {"cell": {"a": 15.846, "b": 3.809, "c": 8.064, "beta": 102}, "sites": [["Bi", "4i", 0.1629, 0, 0.0712], ["Bi", "4i", 0.177, 0, 0.6068], ["Ru", "4i", 0.4977, 0, 0.2951], ["O", "4i", 0.0045, 0, 0.7016], ["O", "4i", 0.2312, 0, 0.3635], ["O", "4i", 0.2549, 0, 0.8826], ["O", "4i", 0.3887, 0, 0.1693], ["O", "4i", 0.4258, 0, 0.8363], ["O", "4i", 0.4222, 0, 0.4894]], "relaxed_in": "r²SCAN", "starting_structure": "a guess, made by putting other elements into another crystal's structure, and relaxing or resizing it with learned potentials"}, "values": {"electron_mass_mₑ": 3.0, "electron_masses_by_direction_mₑ": {"along b": 1.4, "at 16° from the normal to the ab plane": 4.2, "at 16° from a": 12}, "electron_density_of_states_mass_mₑ": 5.2, "effective_density_of_conduction_states_at_300_K_per_cm3": 3e+20, "distance_to_the_next_conduction_band_of_its_spin_eV": 0.02, "hole_mass_mₑ": 1.3, "hole_masses_by_direction_mₑ": {"along b": 0.51, "at 19° from the normal to the ab plane": 4.8, "at 19° from a": 7.1}, "hole_density_of_states_mass_mₑ": 2.9, "effective_density_of_valence_states_at_300_K_per_cm3": 1.2e+20, "distance_to_the_next_valence_band_of_its_spin_eV": 0.09}, "ground_state": {"method": "r²SCAN", "program": "dft", "energy_above_hull_meV_per_atom": 0, "magnetic_order": "antiferromagnetic"}, "notes_on_the_results": {"notes": ["The gap of these bands, 0.40 eV, is well under HSE06's, 1.37, but HSE06 can overstate the gaps of such compounds, so either may be the nearer.", "The real crystal may be a metal, without these band edges.", "The magnetic cell is twice as large as the crystal's primitive cell. That folds the bands, so the next band can be the same one, brought from another wavevector.", "The remaining notes are on the crystal's structure and ground state.", "Without a U, the gap in r²SCAN of a compound with moments on an open d shell can be several times too narrow."]}, "run_times": {"this_property": ["r²SCAN single point with band energies, 6 runs (36 atoms, 96 k-points, spin-polarised): from 43 s (bands at 2 k-points) to 11 min (bands at 251 k-points) on 16 vCPUs (AMD EPYC), summing to 21 min.", "BoltzTraP2, band interpolation and Boltzmann transport (36 atoms, 18 bands, 553 irreducible k-points): 9 s on 4 vCPUs (AMD EPYC).", "Together these used 5.6 vCPU-hours."]}}